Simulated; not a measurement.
{"series": "Single impacts of He on bare W(100), along the normal, aimed at point 19 of an evenly scattered sequence", "what_changes": "the impact's energy", "about": "These values are gathered from the members' own records, and the series may have further members that aren't given here. A pair of members is compared in the methods that have both. The methods disagree on it if two put it in opposite orders, each by more than any stated margin, and it's otherwise too close to tell if one is within that margin. Signs are counted likewise. A percentage is null where the mean size is within the margin. Agreement between methods doesn't show that they're right.", "quantities": [{"quantity": "the share of its energy that the projectile takes away, in %", "methods_and_checks": ["Each value is from one trajectory of a neutral atom into a slab at rest, by Born–Oppenheimer dynamics in VASP in the functional that is named. In r²SCAN this method passed our check against measured scattering and trapping of noble gases on Pt and W, which doesn't test damage or sputtering. The periodic cells are small, which can change what leaves and the damage. Such cells were tested against much larger ones with Ar, on a learned potential. Where either cell lost an atom off its top, both lost as many in about 70%. The counts of broken bonds differed by 28% of their mean. Bonds are judged by distance."], "members": [{"member": "8 eV", "note": "In r²SCAN: The He is reflected, and keeps 7.19 eV (89.9% of its energy). Nothing else leaves within 119 fs. No bond is left broken or new.", "r²SCAN": 89.9}, {"member": "15 eV", "note": "In r²SCAN: The He is reflected, and keeps 7.48 eV (49.9% of its energy). Nothing else leaves within 169 fs. Its own record lists a doubt.", "r²SCAN": 49.9}, {"member": "25 eV", "note": "In r²SCAN: The He is reflected, and keeps 13.77 eV (55.1% of its energy). Nothing else leaves within 257 fs. Its own record lists a doubt.", "r²SCAN": 55.1}]}, {"quantity": "the projectile's greatest depth beneath the host's highest atom, in Å", "methods_and_checks": ["Each value is from one trajectory of a neutral atom into a slab at rest, by Born–Oppenheimer dynamics in VASP in the functional that is named. In r²SCAN this method passed our check against measured scattering and trapping of noble gases on Pt and W, which doesn't test damage or sputtering."], "members": [{"member": "8 eV", "r²SCAN": 0.12}, {"member": "15 eV", "note": "Its own record lists a doubt.", "r²SCAN": 1.97}, {"member": "25 eV", "note": "Its own record lists a doubt.", "r²SCAN": 3.88}]}, {"quantity": "the greatest kinetic energy of any of the slab's atoms, in eV", "methods_and_checks": ["Each value is from one trajectory of a neutral atom into a slab at rest, by Born–Oppenheimer dynamics in VASP in the functional that is named. In r²SCAN this method passed our check against measured scattering and trapping of noble gases on Pt and W, which doesn't test damage or sputtering."], "members": [{"member": "8 eV", "r²SCAN": 0.25}, {"member": "15 eV", "note": "Its own record lists a doubt.", "r²SCAN": 1.54}, {"member": "25 eV", "note": "Its own record lists a doubt.", "r²SCAN": 1.52}]}, {"quantity": "the potential energy at the step with the greatest force on the projectile, in eV", "methods_and_checks": ["Single points in VASP on structures from one r²SCAN trajectory for each member, counted from the slab at rest and the projectile far away. All the methods share those structures, and what an impact leaves is partly chance, so their agreement doesn't make a jump between members a trend. No such energy has been checked against a measurement."], "members": [{"member": "8 eV", "r²SCAN": 6.34, "r²SCAN+rVV10": 6.28, "PBEsol": 5.95, "RPBE": 6.77}, {"member": "15 eV", "note": "Its own record lists a doubt.", "r²SCAN": 13.25, "r²SCAN+rVV10": 13.19, "PBEsol": 12.74, "RPBE": 13.75}, {"member": "25 eV", "note": "Its own record lists a doubt.", "r²SCAN": 21.21, "r²SCAN+rVV10": 21.15, "PBEsol": 20.49, "RPBE": 21.54}], "agreement": {"margin": 0.2, "all methods": {"on_each_member's_sign": {"agree": 3, "disagree": 0}, "on_each_pair's_order": {"agree": 3, "disagree": 0}}, "r²SCAN+rVV10 against r²SCAN": {"on_each_member's_sign": {"agree": 3, "disagree": 0}, "on_each_pair's_order": {"agree": 3, "disagree": 0}, "mean_difference": -0.06, "mean_absolute_difference_as_percent_of_the_mean_size": 0.4, "mean_absolute_difference_in_changes_between_members_as_percent_of_their_mean_size": 0.0}, "PBEsol against r²SCAN": {"on_each_member's_sign": {"agree": 3, "disagree": 0}, "on_each_pair's_order": {"agree": 3, "disagree": 0}, "mean_difference": -0.54, "mean_absolute_difference_as_percent_of_the_mean_size": 4.0, "mean_absolute_difference_in_changes_between_members_as_percent_of_their_mean_size": 2.2}, "RPBE against r²SCAN": {"on_each_member's_sign": {"agree": 3, "disagree": 0}, "on_each_pair's_order": {"agree": 3, "disagree": 0}, "mean_difference": 0.42, "mean_absolute_difference_as_percent_of_the_mean_size": 3.1, "mean_absolute_difference_in_changes_between_members_as_percent_of_their_mean_size": 1.1}}}]}